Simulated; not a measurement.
{"material": "Pnma GeS(100) on P6₃/mmc InGaO₃(0001)", "family": "junctions of semiconductors and insulators", "design": {"substrate": "InGaO3", "film": "GeS", "fit": 1}, "method": "One abrupt interface between two stoichiometric slabs in vacuum, at 0 K, with the film strained to the substrate. Indices are on the axes of each space group's standard setting. Each crystal was relaxed beforehand in r²SCAN+rVV10 in VASP. The learned potential PET-MAD ranked its faces and endings, and with D3 chose the arrangement, and but for magnetic metals and some other magnets set the film's thinning and inner displacements and each slab's far face, which DFT holds as they are. r²SCAN+rVV10 in our DFT code (PAW, 480 eV, dipole correction) relaxed up to 6 Å on each side of the interface, and the same atoms of each slab alone, for up to three pairs of endings. The values are those of the pair with the highest work of separation less the cost of its two cuts, which is the potential's less what the bare slabs gain in DFT. Band edges are those of the unstrained bulk crystals in HSE06, plus any spin–orbit shift from r²SCAN in VASP, lined up by the atoms' potentials in each slab's middle, and followed to the interface along any field there.", "check_against_measurements": {"summary": "The valence offsets were compared with published measurements on 103 pairs, whatever face was measured, and the conduction offsets on 40, many of them derived from measured gaps. They were 0.91 and 0.93 eV off (root mean square). Half of the valence offsets were within 0.38 eV, but 19 missed by over 1 eV, and the worst by 3.9 eV. Sorted afterwards, those with a face that is said to be made neutral by a partly filled plane, or with a warning of a field, did no better than predicting no change, and those with a gap of over 6 eV were about 1.2 eV off. The work and the dipole are unchecked. About a fifth of the library was added after this comparison: most of its magnets, ordered alloys and semimetals, every crystal of over 24 atoms, and those with Pr, Nd or a noble gas.", "properties": {"valence offset": {"bar": "missed, with a mean error in a change of 0.92 eV, against a bar of 0.35 and 1.76 for predicting no change", "least_change_taken_as_resolved": "0.95 eV"}, "conduction offset": {"bar": "missed, with a mean error in a change of 0.70 eV, against a bar of 0.35 and 1.42 for predicting no change", "least_change_taken_as_resolved": "0.95 eV"}}}, "warnings": ["Nothing tests how far the two crystals would react in time, or whether this interface could be grown. Other faces, endings or oxygen contents can give very different values."], "caution": "Some of these results are doubtful; see the notes after them.", "substrate": {"formula": "InGaO3", "space_group": "P6_3/mmc", "lattice_lengths_A": [3.322, 3.322, 12.027], "face": "(0001)", "cells_in_the_ending": 2, "outer_planes_before_relaxing": "GaO, O₂ at 2.0 Å", "on_the_relaxed_bare_face": "each element's outermost atom lies at a depth of 0.0 Å for O, 0.7 Å for Ga and 3.5 Å for In", "hse06_gap_eV": 3.3, "r2scan_rvv10_gap_without_spin_orbit_coupling_eV": 2.19, "spin_orbit_coupling_included": true, "bare_ionisation_energy_eV": 8.01, "bare_electron_affinity_eV": 4.71}, "film": {"formula": "GeS", "space_group": "Pnma", "lattice_lengths_A": [10.519, 3.602, 4.409], "face": "(100)", "cells_in_the_ending": 1, "outer_planes_before_relaxing": "GeS, GeS at 2.5 Å", "on_the_relaxed_bare_face": "each element's outermost atom lies at a depth of 0.0 Å for Ge and 0.3 Å for S", "note": "The lattice lengths are the unstrained crystal's, and the bare levels the strained film's.", "hse06_gap_eV": 1.69, "r2scan_rvv10_gap_without_spin_orbit_coupling_eV": 1.3, "spin_orbit_coupling_included": true, "bare_ionisation_energy_eV": 5.1, "bare_electron_affinity_eV": 3.41}, "fit": "5 cells of GeS(100) on 8 of InGaO₃(0001), with [011] along [01-10], in 76.4 Å² and 220 atoms; the film is strained by +1.0% and −4.7% in the plane and +0.8% along its normal", "values": {"valence_offset_eV": 3.4, "conduction_offset_eV": 1.79, "work_of_separation_J_per_m2": 0.28, "shortest_distance_across_A": 2.42, "interface_dipole_eV": 0.5, "alignment": "a broken gap (type III), with the lower conduction edge in InGaO₃ and the higher valence edge in GeS"}, "standard_errors": {"valence_offset_eV": 0.2, "conduction_offset_eV": 0.2, "interface_dipole_eV": 0.2}, "definitions": {"valence_offset_eV": "The film's valence edge less the substrate's.", "conduction_offset_eV": "The film's conduction edge less the substrate's.", "work_of_separation_J_per_m2": "The energy to part the interface into two relaxed slabs, with the film still strained.", "shortest_distance_across_A": "The shortest distance between an atom of the substrate and one of the film.", "interface_dipole_eV": "How far joining raises the film's levels against the substrate's, from where a common vacuum level puts them.", "standard_errors": "Rough allowances for tied endings, a field in a slab, charge in r²SCAN's bands or a semimetal's gap on the k-mesh. They aren't statistical, and leave out the method's own error."}, "search": ["the learned potential PET-MAD, with D3's dispersion, relaxed 32 placings, and has a work of separation of 0.45 J/m² for this one", "InGaO₃(0001) is made neutral by a partly filled outer plane, and ends, before relaxing and in 2 cells of its face, in GaO, O₂ at 2.0 Å", "GeS ends, before relaxing and in one cell of its face, in GeS, GeS at 2.5 Å"], "other_endings": [], "bonding": "shortest distance across 2.42 Å (Ge–O, the film's atom first); contacts within 1.17 times their covalent radii and 0.7 Å of both atoms' shortest: none", "structure": {"cell_A": [[-4.982, -2.877, 0.0], [6.643, -11.506, 0.0], [0.0, 0.0, 60.48]], "symbols": "Ga O O O In In O O Ga O Ga O O O In In O O Ga O Ga O O O In In O O O Ga Ga O O O In In O O Ga O Ga O O O In In O O Ga O Ga O O O In In O O O Ga Ga O O O In In O O Ga O Ga O O O In In O O Ga O Ga O O O In In O O O Ga Ga O O O In In O O Ga O Ga O O O In In O O Ga O Ga O O O In In O O O Ga Ge S S Ge Ge S S Ge Ge S S Ge Ge S S Ge Ge S S Ge Ge S S Ge Ge S S Ge Ge S S Ge Ge S S Ge Ge S S Ge Ge S S Ge Ge S S Ge Ge S S Ge Ge S S Ge Ge S S Ge Ge S S Ge Ge S S Ge Ge S S Ge Ge S S Ge Ge S S Ge Ge S S Ge Ge S S Ge Ge S S Ge Ge S S Ge Ge S S Ge", "substrate_atoms": 120, "positions_from_the_learned_potential_A": [[2.03, -10.34, 8.22], [1.26, -8.86, 7.52], [3.28, -7.69, 10.08], [1.7, -10.52, 10.0], [4.94, -8.65, 11.04], [1.69, -8.61, 11.19], [1.65, -6.72, 12.2], [0.01, -9.58, 12.12], [1.66, -6.71, 14.12], [4.98, -8.63, 14.12], [-0.0, -9.59, 14.12], [1.66, -8.63, 14.12], [1.66, -6.71, 16.07], [-0.0, -9.59, 16.07], [4.98, -8.63, 17.12], [1.66, -8.63, 17.12], [3.32, -7.67, 18.18], [1.66, -10.55, 18.18], [3.32, -7.67, 20.13], [4.98, -8.63, 20.13], [1.66, -10.55, 20.13], [1.66, -8.63, 20.13], [3.25, -7.69, 22.06], [1.72, -10.53, 22.16], [4.99, -8.67, 22.94], [1.62, -8.61, 23.27], [1.65, -6.35, 24.34], [-0.04, -9.78, 24.19], [5.02, -9.33, 26.46], [4.12, -7.94, 25.65], [0.37, -7.46, 8.22], [-0.4, -5.99, 7.52], [1.62, -4.82, 10.08], [0.04, -7.65, 10.0], [3.28, -5.78, 11.04], [0.03, -5.73, 11.19], [-0.01, -3.84, 12.2], [-1.65, -6.7, 12.12], [-0.0, -3.84, 14.12], [3.32, -5.75, 14.12], [-1.66, -6.71, 14.12], [-0.0, -5.75, 14.12], [-0.0, -3.84, 16.07], [-1.66, -6.71, 16.07], [3.32, -5.75, 17.12], [-0.0, -5.75, 17.12], [1.66, -4.79, 18.18], [-0.0, -7.67, 18.18], [1.66, -4.79, 20.13], [3.32, -5.75, 20.13], [-0.0, -7.67, 20.13], [-0.0, -5.75, 20.13], [1.59, -4.8, 22.07], [0.07, -7.65, 22.16], [3.33, -5.79, 22.94], [-0.04, -5.73, 23.27], [0.03, -3.47, 24.38], [-1.71, -6.9, 24.22], [3.33, -6.5, 26.47], [2.47, -5.09, 25.67], [-1.29, -4.58, 8.22], [-2.06, -3.11, 7.52], [-0.04, -1.94, 10.08], [-1.62, -4.77, 10.0], [1.62, -2.9, 11.04], [-1.63, -2.86, 11.19], [4.97, -12.47, 12.2], [-3.31, -3.83, 12.12], [-1.66, -0.96, 14.12], [1.66, -2.88, 14.12], [-3.32, -3.84, 14.12], [-1.66, -2.88, 14.12], [-1.66, -0.96, 16.07], [-3.32, -3.84, 16.07], [1.66, -2.88, 17.12], [-1.66, -2.88, 17.12], [-0.0, -1.92, 18.18], [-1.66, -4.79, 18.18], [-0.0, -1.92, 20.13], [1.66, -2.88, 20.13], [-1.66, -4.79, 20.13], [-1.66, -2.88, 20.13], [-0.06, -1.94, 22.08], [-1.58, -4.76, 22.18], [-3.3, -5.78, 22.96], [-1.7, -2.83, 23.32], [4.97, -12.14, 24.31], [-3.35, -4.02, 24.24], [1.76, -3.55, 26.54], [0.78, -2.16, 25.67], [-2.95, -1.71, 8.22], [2.93, -11.74, 7.52], [4.94, -10.57, 10.08], [3.36, -13.4, 10.0], [6.6, -11.53, 11.04], [3.35, -11.49, 11.19], [3.31, -9.59, 12.2], [1.67, -12.46, 12.12], [3.32, -9.59, 14.12], [0.0, 0.0, 14.12], [1.66, -12.46, 14.12], [3.32, -11.51, 14.12], [3.32, -9.59, 16.07], [1.66, -12.46, 16.07], [0.0, 0.0, 17.12], [3.32, -11.51, 17.12], [4.98, -10.55, 18.18], [3.32, -13.42, 18.18], [4.98, -10.55, 20.13], [0.0, 0.0, 20.13], [3.32, -13.42, 20.13], [3.32, -11.51, 20.13], [4.91, -10.57, 22.06], [-3.25, -1.91, 22.16], [0.01, -0.03, 22.94], [3.27, -11.49, 23.27], [3.32, -9.25, 24.32], [1.61, -12.67, 24.2], [-0.09, -0.78, 26.48], [5.75, -10.82, 25.67], [-3.69, -3.89, 52.96], [1.84, -13.31, 52.63], [-3.97, -4.38, 50.6], [-1.2, -2.44, 50.29], [-3.18, -2.75, 47.56], [-0.42, -0.8, 47.26], [0.41, -3.39, 45.18], [-0.69, -1.31, 44.88], [-3.62, -3.77, 42.26], [1.93, -13.2, 41.95], [-3.89, -4.28, 39.88], [-1.13, -2.34, 39.57], [-3.18, -2.75, 36.96], [-0.42, -0.8, 36.66], [0.41, -3.39, 34.58], [-0.69, -1.31, 34.28], [-3.59, -3.84, 31.46], [1.92, -13.25, 31.21], [-3.87, -4.34, 29.11], [-1.12, -2.25, 28.71], [-0.37, -5.04, 52.96], [-1.48, -2.96, 52.63], [-0.65, -5.53, 50.6], [-2.86, -6.46, 50.29], [0.14, -3.9, 47.56], [-2.09, -4.83, 47.26], [-1.25, -7.42, 45.18], [-2.35, -5.34, 44.88], [-0.3, -4.92, 42.26], [-1.4, -2.84, 41.95], [-0.57, -5.43, 39.88], [-2.79, -6.36, 39.57], [0.14, -3.9, 36.96], [-2.09, -4.83, 36.66], [-1.25, -7.42, 34.58], [-2.35, -5.34, 34.28], [-0.32, -4.92, 31.45], [-1.42, -2.85, 31.14], [-0.5, -5.38, 29.07], [-2.82, -6.48, 28.7], [1.29, -10.22, 52.96], [0.18, -8.13, 52.63], [1.02, -10.71, 50.6], [3.78, -8.76, 50.29], [1.8, -9.08, 47.56], [-0.42, -10.01, 47.26], [5.39, -9.72, 45.18], [4.29, -7.64, 44.88], [1.36, -10.1, 42.26], [0.26, -8.02, 41.95], [1.09, -10.61, 39.88], [3.85, -8.66, 39.57], [1.8, -9.08, 36.96], [-0.42, -10.01, 36.66], [5.39, -9.72, 34.58], [4.29, -7.64, 34.28], [1.3, -10.14, 31.54], [0.23, -8.03, 31.29], [1.02, -10.66, 29.2], [3.75, -8.67, 28.96], [2.95, -6.19, 52.96], [1.84, -4.11, 52.63], [2.68, -6.68, 50.6], [0.46, -7.61, 50.29], [-1.52, -7.93, 47.56], [1.24, -5.98, 47.26], [2.07, -8.57, 45.18], [0.97, -6.49, 44.88], [3.02, -6.08, 42.26], [1.93, -3.99, 41.95], [2.75, -6.58, 39.88], [0.53, -7.51, 39.57], [-1.52, -7.93, 36.96], [1.24, -5.98, 36.66], [2.07, -8.57, 34.58], [0.97, -6.49, 34.28], [2.97, -6.04, 31.7], [1.88, -4.0, 31.45], [2.73, -6.54, 29.4], [0.57, -7.48, 28.91], [4.61, -11.37, 52.96], [3.5, -9.28, 52.63], [4.34, -11.86, 50.6], [2.12, -12.79, 50.29], [5.12, -10.23, 47.56], [2.9, -11.16, 47.26], [-2.91, -2.24, 45.18], [2.63, -11.66, 44.88], [4.68, -11.25, 42.26], [3.59, -9.17, 41.95], [4.41, -11.76, 39.88], [2.19, -12.69, 39.57], [5.12, -10.23, 36.96], [2.9, -11.16, 36.66], [-2.91, -2.24, 34.58], [2.63, -11.66, 34.28], [4.68, -11.3, 31.51], [3.53, -9.23, 31.34], [4.39, -11.7, 29.15], [2.16, -12.7, 28.84]], "relaxed_positions_A": [[2.03, -10.34, 8.22], [1.26, -8.86, 7.52], [3.28, -7.69, 10.08], [1.7, -10.52, 10.0], [4.94, -8.65, 11.04], [1.69, -8.61, 11.19], [1.65, -6.72, 12.2], [0.01, -9.58, 12.12], [1.66, -6.71, 14.12], [4.98, -8.63, 14.12], [0.0, -9.59, 14.12], [1.66, -8.63, 14.12], [1.66, -6.71, 16.07], [0.0, -9.59, 16.07], [4.98, -8.63, 17.12], [1.66, -8.63, 17.12], [3.32, -7.67, 18.18], [1.66, -10.55, 18.18], [3.32, -7.67, 20.13], [4.98, -8.63, 20.13], [1.66, -10.55, 20.13], [1.66, -8.63, 20.13], [3.26, -7.69, 22.06], [1.72, -10.52, 22.14], [4.99, -8.67, 22.96], [1.61, -8.59, 23.3], [1.65, -6.35, 24.34], [-0.04, -9.77, 24.19], [5.03, -9.34, 26.45], [4.13, -7.94, 25.67], [0.37, -7.46, 8.22], [-0.4, -5.99, 7.52], [1.62, -4.82, 10.08], [0.04, -7.65, 10.0], [3.28, -5.78, 11.04], [0.03, -5.73, 11.19], [-0.01, -3.84, 12.2], [-1.65, -6.7, 12.12], [0.0, -3.84, 14.12], [3.32, -5.75, 14.12], [-1.66, -6.71, 14.12], [0.0, -5.75, 14.12], [0.0, -3.84, 16.07], [-1.66, -6.71, 16.07], [3.32, -5.75, 17.12], [0.0, -5.75, 17.12], [1.66, -4.79, 18.18], [0.0, -7.67, 18.18], [1.66, -4.79, 20.13], [3.32, -5.75, 20.13], [0.0, -7.67, 20.13], [0.0, -5.75, 20.13], [1.6, -4.81, 22.06], [0.06, -7.64, 22.15], [3.33, -5.79, 22.96], [-0.05, -5.71, 23.3], [0.01, -3.49, 24.35], [-1.71, -6.9, 24.21], [3.35, -6.49, 26.45], [2.47, -5.08, 25.68], [-1.29, -4.58, 8.22], [-2.06, -3.11, 7.52], [-0.04, -1.94, 10.08], [-1.62, -4.77, 10.0], [1.62, -2.9, 11.04], [-1.63, -2.86, 11.19], [4.97, -12.47, 12.2], [-3.31, -3.83, 12.12], [-1.66, -0.96, 14.12], [1.66, -2.88, 14.12], [-3.32, -3.84, 14.12], [-1.66, -2.88, 14.12], [-1.66, -0.96, 16.07], [-3.32, -3.84, 16.07], [1.66, -2.88, 17.12], [-1.66, -2.88, 17.12], [0.0, -1.92, 18.18], [-1.66, -4.79, 18.18], [0.0, -1.92, 20.13], [1.66, -2.88, 20.13], [-1.66, -4.79, 20.13], [-1.66, -2.88, 20.13], [-0.06, -1.94, 22.06], [-1.6, -4.76, 22.15], [-3.3, -5.79, 22.96], [-1.71, -2.83, 23.32], [4.97, -12.14, 24.31], [-3.36, -4.02, 24.22], [1.74, -3.57, 26.5], [0.79, -2.18, 25.67], [-2.95, -1.71, 8.22], [2.93, -11.74, 7.52], [4.94, -10.57, 10.08], [3.36, -13.4, 10.0], [6.6, -11.53, 11.04], [3.35, -11.49, 11.19], [3.31, -9.59, 12.2], [1.67, -12.46, 12.12], [3.32, -9.59, 14.12], [0.0, 0.0, 14.12], [1.66, -12.46, 14.12], [3.32, -11.51, 14.12], [3.32, -9.59, 16.07], [1.66, -12.46, 16.07], [0.0, 0.0, 17.12], [3.32, -11.51, 17.12], [4.98, -10.55, 18.18], [3.32, -13.42, 18.18], [4.98, -10.55, 20.13], [0.0, 0.0, 20.13], [3.32, -13.42, 20.13], [3.32, -11.51, 20.13], [4.92, -10.57, 22.05], [-3.26, -1.9, 22.14], [0.01, -0.04, 22.95], [3.27, -11.47, 23.29], [3.32, -9.25, 24.32], [1.61, -12.67, 24.2], [-0.06, -0.78, 26.46], [5.77, -10.83, 25.69], [-3.69, -3.9, 52.91], [1.84, -13.33, 52.58], [-3.96, -4.4, 50.54], [-1.2, -2.45, 50.23], [-3.18, -2.77, 47.5], [-0.42, -0.82, 47.2], [0.41, -3.4, 45.12], [-0.69, -1.32, 44.82], [-3.62, -3.79, 42.2], [1.93, -13.21, 41.89], [-3.89, -4.3, 39.82], [-1.13, -2.35, 39.51], [-3.18, -2.77, 36.9], [-0.42, -0.82, 36.6], [0.41, -3.4, 34.52], [-0.69, -1.32, 34.22], [-3.6, -3.83, 31.49], [1.9, -13.25, 31.22], [-3.87, -4.35, 29.15], [-1.11, -2.28, 28.74], [-0.37, -5.05, 52.91], [-1.48, -2.97, 52.58], [-0.64, -5.55, 50.54], [-2.86, -6.48, 50.23], [0.15, -3.92, 47.5], [-2.08, -4.85, 47.2], [-1.25, -7.43, 45.12], [-2.35, -5.35, 44.82], [-0.3, -4.94, 42.2], [-1.39, -2.86, 41.89], [-0.57, -5.45, 39.82], [-2.79, -6.38, 39.51], [0.15, -3.92, 36.9], [-2.08, -4.85, 36.6], [-1.25, -7.43, 34.52], [-2.35, -5.35, 34.22], [-0.33, -4.93, 31.47], [-1.43, -2.86, 31.15], [-0.56, -5.44, 29.1], [-2.81, -6.48, 28.88], [1.29, -10.23, 52.91], [0.18, -8.15, 52.58], [1.02, -10.72, 50.54], [3.78, -8.78, 50.23], [1.81, -9.09, 47.5], [-0.42, -10.02, 47.2], [5.39, -9.73, 45.12], [4.3, -7.65, 44.82], [1.36, -10.12, 42.2], [0.27, -8.03, 41.89], [1.09, -10.62, 39.82], [3.85, -8.68, 39.51], [1.81, -9.09, 36.9], [-0.42, -10.02, 36.6], [5.39, -9.73, 34.52], [4.3, -7.65, 34.22], [1.3, -10.16, 31.55], [0.22, -8.05, 31.3], [1.01, -10.67, 29.19], [3.76, -8.68, 28.96], [2.95, -6.2, 52.91], [1.84, -4.12, 52.58], [2.68, -6.7, 50.54], [0.46, -7.63, 50.23], [-1.52, -7.94, 47.5], [1.24, -6.0, 47.2], [2.07, -8.58, 45.12], [0.97, -6.5, 44.82], [3.03, -6.09, 42.2], [1.93, -4.01, 41.89], [2.75, -6.6, 39.82], [0.53, -7.53, 39.51], [-1.52, -7.94, 36.9], [1.24, -6.0, 36.6], [2.07, -8.58, 34.52], [0.97, -6.5, 34.22], [2.98, -6.06, 31.7], [1.88, -3.99, 31.42], [2.72, -6.58, 29.39], [0.57, -7.52, 28.92], [4.61, -11.38, 52.91], [3.5, -9.3, 52.58], [4.34, -11.87, 50.54], [2.12, -12.81, 50.23], [5.13, -10.25, 47.5], [2.9, -11.18, 47.2], [-2.91, -2.25, 45.12], [2.63, -11.68, 44.82], [4.69, -11.27, 42.2], [3.59, -9.19, 41.89], [4.41, -11.77, 39.82], [2.19, -12.71, 39.51], [5.13, -10.25, 36.9], [2.9, -11.18, 36.6], [-2.91, -2.25, 34.52], [2.63, -11.68, 34.22], [4.67, -11.31, 31.5], [3.53, -9.24, 31.33], [4.38, -11.73, 29.13], [2.15, -12.72, 28.85]], "largest_force_eV_per_A": 0.067}, "notes_on_the_results": {"warnings": ["The slab of InGaO₃ carries a field, by which its levels are put 0.36 eV lower at the interface than in its middle. The values are less sure for that.", "InGaO₃'s bare levels, and so the dipole, are those of its partly filled plane, and may be far from a real surface's. So may the line-up, where the crystals hardly bond.", "In r²SCAN's narrower gaps the two crystals' bands overlap, so charge that passes between them may make the offsets too small.", "The joined cell has rearranged, moving an atom of Ga in InGaO₃ by 1.6 Å, and another search could end elsewhere."]}, "run_times": ["structure search with the learned potential PET-MAD and D3 (220 atoms): 545 s on 16 vCPUs (AMD EPYC).", "r²SCAN+rVV10 potentials and edges of a bulk crystal in our DFT code, 2 runs (8 to 10 atoms): 6 s each on 16 vCPUs (AMD EPYC, Intel Xeon).", "HSE06 band edges of a bulk crystal in our DFT code, 2 runs (8 to 10 atoms): 6 to 8 s each on 16 vCPUs (AMD EPYC).", "r²SCAN+rVV10 relaxation of a slab in our DFT code, 3 runs (100 to 220 atoms): 114 to 861 s each on 16 vCPUs (AMD EPYC).", "r²SCAN+rVV10 single point of a slab in our DFT code, 3 runs (100 to 220 atoms): 54 to 355 s each on 16 vCPUs (AMD EPYC, Intel Xeon)."]}